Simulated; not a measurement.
{"material": "P6/mmm HfB₂(10-11) on F-43m AlSb(110)", "family": "metals on semiconductors and insulators", "design": {"substrate": "AlSb", "film": "HfB2", "fit": 1}, "method": "One abrupt interface between two stoichiometric slabs in vacuum, at 0 K, with the film strained to the substrate. Indices are on the axes of each space group's standard setting. Each crystal was relaxed beforehand in r²SCAN+rVV10 in VASP. The learned potential PET-MAD ranked its faces and endings, and with D3 chose the arrangement, and but for magnetic metals and some other magnets set the film's thinning and inner displacements and each slab's far face, which DFT holds as they are. r²SCAN+rVV10 in our DFT code (PAW, 480 eV, dipole correction) relaxed up to 6 Å on each side of the interface, and the same atoms of each slab alone, for up to three pairs of endings. The values are those of the pair with the highest work of separation less the cost of its two cuts, which is the potential's less what the bare slabs gain in DFT. Band edges are those of the unstrained bulk crystals in HSE06, plus any spin–orbit shift from r²SCAN in VASP, lined up by the atoms' potentials in each slab's middle, and followed to the interface along any field there.", "check_against_measurements": {"summary": "The barriers were compared with published measurements on 249 pairs, whatever face was measured and with a pair's two barriers related by its measured gap, and were 0.45 eV off for electrons and 0.53 for holes (root mean square), with the largest misses on wide gaps. Their differences between two substrates under one metal beat predicting none, though for electrons only narrowly without the gaps of over 5 eV, but those between two metals on one substrate didn't: they were 0.44 eV off against 0.38, though 70% of those measured at 0.2 eV or more had the right sign. The works were compared with those of 62 pairs, mostly from liquid drops on ceramics or glass and then raised by 28% (the median by which the solid metals' calculated surface energies exceed their liquids' measured surface tensions), and were 0.76 J/m² too high on average, most of all on nitrides, SiC and diamond, and their differences were worse than predicting none (1.04 against 0.54 J/m²). The dipole is unchecked. Where two metals' barriers were calculated to differ by 0.65 eV or more, the measured difference was typically a third of that, so a ranking of metals is the calculation's, and may not hold in real contacts. The 25 electron barriers that were calculated at 0.6 eV or less, with 1.5 eV or more for holes, were 0.5 eV too low on average. About a fifth of the library was added after this comparison: most of its magnets, ordered alloys and semimetals, every crystal of over 24 atoms, and those with Pr, Nd or a noble gas. Eleven electron barriers with those metals, seven of them Cr's, were then 0.77 eV off, or 0.43 without Cr on BN, which was 2.2 eV too low. Three more were stopped unfinished.", "properties": {"electron barrier": {"bar": "missed, with an error in a change of substrate of 0.63 eV, against a bar of 0.40 and 1.31 for predicting no change", "least_change_taken_as_resolved": "0.65 eV"}, "hole barrier": {"bar": "missed, with an error in a change of substrate of 0.80 eV, against a bar of 0.40 and 1.71 for predicting no change", "least_change_taken_as_resolved": "0.8 eV"}}, "failed": {"a barrier's change between two metals on one substrate": "an error of 0.44 eV, against a bar of 0.40 and 0.38 for predicting no change", "work of separation": "an error in a change of 1.04 J/m², against a bar of 0.45 and 0.54 for predicting no change"}}, "known_limit": "Against measurements of liquid metals on crystals with a gap, this method's works of separation did worse than predicting no change. They are those of ideal, clean faces, and can be many times the measured ones, above all on diamond, SiC and nitrides. Our DFT code often warns that a k-mesh, which is shifted off Γ, lacks the crystal's symmetry. For 107 bulk crystals with that warning, the HSE06 gaps were within 0.1 eV of VASP's. Its effect on the slabs is untested.", "warnings": ["Nothing tests how far the two crystals would react in time, or whether this interface could be grown. Other faces, endings or oxygen contents can give very different values."], "substrate": {"formula": "AlSb", "space_group": "F-43m", "lattice_lengths_A": [6.165, 6.165, 6.165], "face": "(110)", "cells_in_the_ending": 1, "outer_planes_before_relaxing": "AlSb, AlSb at 2.2 Å", "on_the_relaxed_bare_face": "each element's outermost atom lies at a depth of 0.0 Å for Sb and 0.8 Å for Al", "hse06_gap_eV": 1.55, "r2scan_rvv10_gap_without_spin_orbit_coupling_eV": 1.45, "spin_orbit_coupling_included": true, "bare_ionisation_energy_eV": 5.07, "bare_electron_affinity_eV": 3.51}, "film": {"formula": "HfB2", "space_group": "P6/mmm", "lattice_lengths_A": [3.133, 3.133, 3.475], "face": "(10-11)", "cells_in_the_ending": 1, "outer_planes_before_relaxing": "B, Hf at 0.4 Å, B at 0.7 Å, B at 2.1 Å", "on_the_relaxed_bare_face": "each element's outermost atom lies at a depth of 0.0 Å for B and 0.2 Å for Hf", "note": "The lattice lengths are the unstrained crystal's, and the bare levels the strained film's.", "bare_work_function_eV": 4.34}, "fit": "4 cells of HfB₂(10-11) on 2 of AlSb(110), with [1-210] along [001], in 53.8 Å² and 116 atoms; the film is strained by −1.1% and −1.6% in the plane and +0.4% along its normal", "values": {"electron_barrier_eV": 0.76, "hole_barrier_eV": 0.79, "work_of_separation_J_per_m2": 1.77, "shortest_distance_across_A": 2.09, "interface_dipole_eV": 0.06}, "standard_errors": {}, "definitions": {"electron_barrier_eV": "The substrate's conduction edge less the Fermi level.", "hole_barrier_eV": "The Fermi level less the substrate's valence edge.", "work_of_separation_J_per_m2": "The energy to part the interface into two relaxed slabs, with the film still strained.", "shortest_distance_across_A": "The shortest distance between an atom of the substrate and one of the film.", "interface_dipole_eV": "How far joining raises the film's levels against the substrate's, from where a common vacuum level puts them."}, "search": ["the learned potential PET-MAD, with D3's dispersion, relaxed 32 placings, and has a work of separation of 2.05 J/m² for this one", "AlSb ends, before relaxing and in one cell of its face, in AlSb, AlSb at 2.2 Å", "HfB₂ ends, before relaxing and in one cell of its face, in B, Hf at 0.4 Å, B at 0.7 Å, B at 2.1 Å"], "other_endings": [], "bonding": "shortest distance across 2.09 Å (B–Al, the film's atom first); contacts within 1.17 times their covalent radii and 0.7 Å of both atoms' shortest: B–Al 5.6 per nm² at 2.09–2.25 Å, B–Sb 3.7 per nm² at 2.40–2.46 Å, Hf–Sb 7.4 per nm² at 2.80–3.07 Å, Hf–Al 1.9 per nm² at 2.88 Å", "structure": {"cell_A": [[0.0, 6.165, 0.0], [-8.719, 0.0, 0.0], [0.0, 0.0, 50.4]], "symbols": "Al Sb Al Sb Al Sb Al Sb Al Sb Al Sb Al Sb Al Sb Al Sb Al Sb Al Sb Al Sb Al Sb Al Sb Al Sb Al Sb Al Sb Al Sb Al Sb Al Sb Al Sb Al Sb B Hf B B Hf B B Hf B B Hf B B Hf B B Hf B B Hf B B Hf B B Hf B B Hf B B Hf B B Hf B B Hf B B Hf B B Hf B B Hf B B Hf B B Hf B B Hf B B Hf B B Hf B B Hf B B Hf B B Hf B", "substrate_atoms": 44, "positions_from_the_learned_potential_A": [[-4.37, 0.49, 8.42], [-2.18, 1.73, 7.61], [-2.18, 3.06, 9.94], [-4.36, 4.61, 10.08], [-4.36, 0.02, 12.24], [-2.18, 1.57, 12.19], [-2.18, 3.08, 14.39], [-4.36, 4.62, 14.39], [-4.36, 0.0, 16.57], [-2.18, 1.54, 16.57], [-2.18, 3.08, 18.75], [-4.36, 4.62, 18.75], [-4.36, 0.0, 20.93], [-2.18, 1.54, 20.93], [-2.18, 3.08, 23.11], [-4.36, 4.62, 23.11], [-4.42, 0.02, 25.28], [-2.17, 1.45, 25.23], [-2.14, 3.22, 27.17], [-4.36, 4.6, 27.43], [-4.62, 5.28, 30.02], [-2.14, 2.07, 29.51], [-0.01, 0.49, 8.42], [-6.54, 1.73, 7.61], [-6.54, 3.06, 9.94], [-8.72, 4.61, 10.08], [-0.0, 0.02, 12.24], [-6.54, 1.57, 12.19], [-6.54, 3.08, 14.39], [-8.72, 4.62, 14.39], [0.0, 0.0, 16.57], [-6.54, 1.54, 16.57], [-6.54, 3.08, 18.75], [0.0, 4.62, 18.75], [-8.72, 0.0, 20.93], [-6.54, 1.54, 20.93], [-6.54, 3.08, 23.11], [-8.72, 4.62, 23.11], [-8.68, 6.12, 25.3], [-6.58, 1.57, 25.29], [-6.53, 3.05, 27.49], [-8.69, 4.67, 27.54], [-0.42, 0.07, 29.73], [-6.51, 1.04, 29.43], [-0.75, 2.35, 42.79], [-7.64, 0.81, 42.53], [-1.37, 0.81, 42.29], [-2.5, 0.81, 40.76], [-0.61, 2.35, 40.38], [-7.43, 0.81, 40.08], [-8.53, 0.81, 38.62], [-2.27, 0.81, 38.27], [-0.36, 2.35, 37.92], [-1.46, 2.35, 36.49], [-8.27, 0.81, 36.14], [-2.01, 0.81, 35.79], [-7.47, 2.35, 34.36], [-1.22, 2.35, 34.01], [-8.02, 0.81, 33.65], [-0.4, 0.81, 32.22], [-7.25, 2.36, 31.9], [-0.94, 2.34, 31.56], [-5.11, 3.89, 42.79], [-3.28, 2.35, 42.53], [-5.73, 2.35, 42.29], [-6.86, 2.35, 40.76], [-4.97, 3.89, 40.38], [-3.07, 2.35, 40.08], [-4.17, 2.35, 38.62], [-6.63, 2.35, 38.27], [-4.72, 3.89, 37.92], [-5.82, 3.89, 36.49], [-3.91, 2.35, 36.14], [-6.37, 2.35, 35.79], [-3.11, 3.89, 34.35], [-5.57, 3.9, 34.01], [-3.67, 2.35, 33.64], [-4.76, 2.37, 32.16], [-2.87, 3.89, 31.85], [-5.35, 3.89, 31.53], [-0.75, 5.43, 42.79], [-7.64, 3.89, 42.53], [-1.37, 3.89, 42.29], [-2.5, 3.89, 40.76], [-0.61, 5.43, 40.38], [-7.43, 3.89, 40.08], [-8.53, 3.89, 38.62], [-2.27, 3.89, 38.27], [-0.36, 5.43, 37.92], [-1.46, 5.43, 36.49], [-8.28, 3.89, 36.14], [-2.01, 3.89, 35.78], [-7.47, 5.43, 34.35], [-1.2, 5.43, 34.0], [-8.02, 3.89, 33.66], [-0.39, 3.88, 32.17], [-7.24, 5.42, 31.87], [-0.95, 5.4, 31.58], [-5.11, 0.81, 42.79], [-3.28, 5.43, 42.53], [-5.73, 5.43, 42.29], [-6.86, 5.43, 40.76], [-4.97, 0.81, 40.38], [-3.07, 5.43, 40.08], [-4.17, 5.43, 38.62], [-6.63, 5.43, 38.27], [-4.72, 0.81, 37.92], [-5.82, 0.81, 36.49], [-3.91, 5.43, 36.14], [-6.37, 5.43, 35.78], [-3.11, 0.81, 34.36], [-5.57, 0.82, 34.01], [-3.66, 5.43, 33.66], [-4.8, 5.43, 32.26], [-2.89, 0.76, 31.88], [-5.32, 0.85, 31.54]], "relaxed_positions_A": [[-4.37, 0.49, 8.42], [-2.18, 1.73, 7.61], [-2.18, 3.06, 9.94], [-4.36, 4.61, 10.08], [-4.36, 0.02, 12.24], [-2.18, 1.57, 12.19], [-2.18, 3.08, 14.39], [-4.36, 4.62, 14.39], [-4.36, 0.0, 16.57], [-2.18, 1.54, 16.57], [-2.18, 3.08, 18.75], [-4.36, 4.62, 18.75], [-4.36, 0.0, 20.93], [-2.18, 1.54, 20.93], [-2.18, 3.08, 23.11], [-4.36, 4.62, 23.11], [-4.44, -0.01, 25.3], [-2.2, 1.44, 25.22], [-2.15, 3.19, 27.17], [-4.37, 4.58, 27.45], [-4.55, 5.33, 30.04], [-2.1, 2.08, 29.53], [-0.01, 0.49, 8.42], [-6.54, 1.73, 7.61], [-6.54, 3.06, 9.94], [-8.72, 4.61, 10.08], [-0.0, 0.02, 12.24], [-6.54, 1.57, 12.19], [-6.54, 3.08, 14.39], [-8.72, 4.62, 14.39], [0.0, 0.0, 16.57], [-6.54, 1.54, 16.57], [-6.54, 3.08, 18.75], [0.0, 4.62, 18.75], [-8.72, 0.0, 20.93], [-6.54, 1.54, 20.93], [-6.54, 3.08, 23.11], [-8.72, 4.62, 23.11], [-8.68, 6.14, 25.29], [-6.57, 1.58, 25.31], [-6.53, 3.03, 27.56], [-8.71, 4.64, 27.48], [-0.48, -0.03, 29.7], [-6.55, 0.96, 29.46], [-0.73, 2.38, 42.84], [-7.62, 0.84, 42.57], [-1.35, 0.84, 42.34], [-2.48, 0.84, 40.81], [-0.59, 2.38, 40.43], [-7.41, 0.84, 40.12], [-8.52, 0.84, 38.67], [-2.26, 0.84, 38.32], [-0.34, 2.38, 37.97], [-1.45, 2.38, 36.54], [-8.26, 0.84, 36.18], [-2.0, 0.84, 35.83], [-7.46, 2.38, 34.38], [-1.21, 2.37, 34.03], [-8.02, 0.84, 33.68], [-0.4, 0.84, 32.25], [-7.23, 2.4, 31.93], [-0.9, 2.37, 31.59], [-5.09, 3.92, 42.84], [-3.26, 2.38, 42.57], [-5.71, 2.38, 42.34], [-6.84, 2.38, 40.81], [-4.95, 3.92, 40.43], [-3.06, 2.38, 40.12], [-4.16, 2.38, 38.67], [-6.62, 2.38, 38.32], [-4.7, 3.92, 37.97], [-5.81, 3.92, 36.54], [-3.9, 2.38, 36.18], [-6.36, 2.38, 35.83], [-3.1, 3.91, 34.35], [-5.56, 3.92, 34.04], [-3.67, 2.37, 33.65], [-4.75, 2.39, 32.18], [-2.87, 3.9, 31.88], [-5.34, 3.93, 31.56], [-0.73, 5.46, 42.84], [-7.62, 3.92, 42.57], [-1.35, 3.92, 42.34], [-2.48, 3.92, 40.81], [-0.59, 5.46, 40.43], [-7.41, 3.92, 40.12], [-8.52, 3.92, 38.67], [-2.26, 3.92, 38.32], [-0.34, 5.46, 37.97], [-1.45, 5.46, 36.54], [-8.26, 3.92, 36.18], [-2.0, 3.92, 35.83], [-7.46, 5.46, 34.38], [-1.2, 5.46, 34.03], [-8.02, 3.92, 33.69], [-0.38, 3.9, 32.2], [-7.23, 5.45, 31.91], [-0.93, 5.44, 31.62], [-5.09, 0.84, 42.84], [-3.26, 5.46, 42.57], [-5.71, 5.46, 42.34], [-6.84, 5.46, 40.81], [-4.95, 0.84, 40.43], [-3.06, 5.46, 40.12], [-4.16, 5.46, 38.67], [-6.62, 5.46, 38.32], [-4.7, 0.84, 37.97], [-5.81, 0.84, 36.54], [-3.9, 5.46, 36.17], [-6.36, 5.46, 35.83], [-3.1, 0.84, 34.37], [-5.56, 0.85, 34.04], [-3.66, 5.46, 33.67], [-4.79, 5.47, 32.27], [-2.87, 0.78, 31.89], [-5.3, 0.86, 31.57]], "largest_force_eV_per_A": 0.034}, "run_times": ["structure search with the learned potential PET-MAD and D3 (116 atoms): 121 s on 16 vCPUs (AMD EPYC).", "r²SCAN+rVV10 potentials and edges of a bulk crystal in our DFT code (2 atoms): 8 s on 16 vCPUs (AMD EPYC).", "HSE06 band edges of a bulk crystal in our DFT code (2 atoms): 15 s on 16 vCPUs (AMD EPYC).", "r²SCAN+rVV10 relaxation of a slab in our DFT code, 3 runs (44 to 116 atoms): 18 to 298 s each on 16 vCPUs (AMD EPYC, Intel Xeon).", "r²SCAN+rVV10 single point of a slab in our DFT code, 3 runs (44 to 116 atoms): 78 to 421 s each on 16 vCPUs (AMD EPYC, Intel Xeon)."]}